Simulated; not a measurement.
{"property": "nucleation of a metal on a surface: a small cluster, flat against heaped", "metal": "Ti", "atoms": 2, "substrate": "bare TaC(100)", "series": ["Ti clusters on bare TaC(100), by the number of atoms", "Clusters of 2 atoms on bare TaC(100), by the metal", "Clusters of 2 Ti atoms, by the substrate"], "slab": "The slab was cut from the bulk crystal, with 4 atomic layers. The lowest 2 are held at the bulk's places. Its cell has 104 atoms. ", "method": "Plane-wave PAW DFT, with a dipole correction, a 3×3 k-mesh and 0.15 eV of Gaussian smearing, from which the energies are extrapolated to none. r²SCAN+rVV10 (cutoff 450 eV) chose the structures. RPBE (420 eV) and PBEsol (420 eV) relaxed those again wherever they give a value, with no wider search. All are on r²SCAN+rVV10's lattice. In the DFT code each final energy had a search for lower electronic states with collinear spins, which doesn't try every magnetic order. There is no spin–orbit, zero-point or thermal term, and no vibrations were calculated. The free atom is in each method's lowest state, which needn't be the real atom's.", "search": "The learned potentials PET-MAD-S v1.6.0 and PET-OMat-S v1.0.0 (with D3) and a third one relaxed 350 random, grown and altered starts, and any that split or came within 4.3 Å of its periodic image was dropped. r²SCAN+rVV10 at 450 eV on a 2×2 k-mesh shifted off Γ began to relax 9 of their low structures, and went on with 2, of which 2 had the full settings. A potential also chose some of the relaxations' steps, but every structure here ends on DFT's own forces (at most 0.06 eV/Å, or 0.08 in the other relaxed methods).", "definitions": "A cluster is heaped if an atom sits on top of others, or stands over 1.2 Å above one and clearly further from the slab, so an upright one counts. Any other is called flat, and can be tilted, puckered or even three-dimensional. Either may be a saddle. One under which a bond of the slab has parted counts apart, as reacted. Reactions, alloying and defects weren't searched for. But for their difference, the energies are of the lower of flat and heaped, and a positive binding is a gain.", "known_errors": "This method missed our own marks against measurements. In r²SCAN+rVV10, dimers' binding on metals had a median error of 47% (0.09 eV; always guessing the measured median gives 34%), too strong in 6 of 14, with the right sign in 10 of 11 changes over 0.1 eV. Lone atoms' binding, nearly all on metals, had a median error of 26% (0.53 eV; always guessing the measured median gives 15%), too strong in 21 of 26, with the right sign in 48 of 62 changes over 0.1 eV. Whether the flat cluster of six is the lower gave the observed wetting in 50 of 59 pairs, and wrongly said 'wets' in 9 and 'does not wet' in 0, while guessing that metals alone are wetted gets 50. No nitride, silica or passivated face was among these. A search of twice the effort from another seed, on 25 random pairs of this sort, ended over 0.1 eV lower for 8 of 129 structures and as much higher for 1 (by at most 1.2 eV, or 11% of that one's binding against free atoms). It found 6 forms that the first hadn't, and missed 3. With a denser mesh (and a metal one layer thicker) or a wider sheet, the binding per atom of 12 clusters of four against free atoms moved by at most 0.09 eV (2%). Heaped less flat moved by at most 0.11 eV (10% of its mean size), but for one case whose new search missed the lowest heap, by 2.0 eV.", "energies_eV": {"binding per atom, against lone adatoms": {"r²SCAN+rVV10": 0.44, "RPBE": 0.5, "PBEsol": 0.56}, "binding of the last atom, against a lone adatom": {"r²SCAN+rVV10": 0.87, "RPBE": 1.01, "PBEsol": 1.12}, "energy per atom over the bulk metal": {"r²SCAN+rVV10": 0.87, "RPBE": 0.96, "PBEsol": 0.94}, "binding per atom, against free atoms": {"r²SCAN+rVV10": 4.0, "RPBE": 3.85, "PBEsol": 4.89}}, "agreement_on_the_sign": {"binding per atom, against lone adatoms": "all 3 methods agree"}, "forms_not_found": {"heaped": "Of the heaped structures that r²SCAN+rVV10 followed, 2 became flat."}, "structures_in_r²SCAN+rVV10": {"surface_cell_ang": [[11.35, 0.0], [0.0, 11.35]], "flat": {"shape": "a line", "raised_atoms": 0, "distances_between_neighbours_ang": [2.48], "each_atom's_nearest_in_the_slab_ang": ["C 1.99", "C 1.99"], "heights_over_the_clean_slab's_highest_atom_but_H_ang": [1.93, 1.93], "largest_move_of_a_slab_atom_but_H_ang": 0.13, "bader_charge_e": 1.25, "atoms'_Hirshfeld_moments_muB": [1.0, 1.0], "moment_of_the_cell_muB": 2.3, "work_function_eV": 3.4, "binding_within_the_cluster_lifted_off_and_frozen_eV": 1.45, "binding_of_that_frozen_cluster_to_the_slab_eV": 6.55, "distance_to_its_periodic_image_ang": 9.4, "atoms_from_its_middle_ang": ["Ti -0.70 -1.02 0.00", "Ti 0.70 1.02 0.00"], "nearest_slab_atoms_ang": ["C -0.87 -1.30 -1.96", "C 0.88 1.31 -1.96", "Ta 1.40 -0.93 -2.03", "Ta -1.39 0.94 -2.03", "Ta -3.10 -1.77 -2.06", "Ta 3.10 1.77 -2.07", "Ta -0.43 -3.55 -2.07", "Ta 0.44 3.55 -2.07"]}}, "lone_adatom": {"binding_against_the_free_atom_eV": {"r²SCAN+rVV10": 3.57, "RPBE": 3.35, "PBEsol": 4.33}, "in_r²SCAN+rVV10": {"each_atom's_nearest_in_the_slab_ang": ["C 1.93"], "heights_over_the_clean_slab's_highest_atom_but_H_ang": [1.89], "largest_move_of_a_slab_atom_but_H_ang": 0.14, "bader_charge_e": 0.72, "atoms'_Hirshfeld_moments_muB": [1.2], "moment_of_the_cell_muB": 1.4, "work_function_eV": 3.16}}, "free_atom's_unpaired_electrons": {"r²SCAN+rVV10": 4.0, "RPBE": 3.7, "PBEsol": 4.0}, "bulk_metal_cohesive_energy_eV": {"r²SCAN+rVV10": 4.87, "RPBE": 4.81, "PBEsol": 5.82}, "clean_slab_in_r²SCAN+rVV10": {"work_function_eV": 3.57}, "run_times": ["relaxations with a learned potential, and not DFT, 5 runs (105 to 106 atoms): 1 to 12 s each on one shared H100.", "search for a cluster's structures on the learned potential PET-MAD-S v1.6.0, 2 runs (105 to 106 atoms): 119 to 286 s each on 8 vCPUs (Intel Xeon).", "search for a cluster's structures on the learned potential PET-OMat-S v1.0.0, 2 runs (105 to 106 atoms): 154 to 453 s each on 8 vCPUs (AMD EPYC).", "r²SCAN+rVV10 points of a first look at a cluster, in the DFT code, 5 runs (105 to 106 atoms): 257 to 772 s each on 16 vCPUs (AMD EPYC, Intel Xeon).", "r²SCAN+rVV10 points of a first look at a cluster (first steps chosen on PET-MAD-S v1.6.0, corrected to them), in the DFT code, 3 runs (105 to 106 atoms): 244 to 1,771 s each on 16 vCPUs (AMD EPYC, Intel Xeon, Intel Xeon 6975P-C).", "r²SCAN+rVV10 points of a first look at a cluster (first steps chosen on PET-OMat-S v1.0.0, corrected to them), in the DFT code, 7 runs (105 to 106 atoms): 357 to 800 s each on 16 vCPUs (AMD EPYC, AMD EPYC 9755, Intel Xeon).", "r²SCAN+rVV10 points that relax a cluster, with the search for lower states (first steps chosen on PET-MAD-S v1.6.0, corrected to them), in the DFT code, 2 runs (105 to 106 atoms): 880 to 2,318 s each on 32 vCPUs (AMD EPYC 9755).", "r²SCAN+rVV10 points that relax a cluster, with the search for lower states, in the DFT code (106 atoms): 2,961 s on 32 vCPUs (Intel Xeon).", "RPBE points that relax a cluster, with the search for lower states, in the DFT code (106 atoms): 835 s on 32 vCPUs (AMD EPYC 9755).", "PBEsol points that relax a cluster, with the search for lower states, in the DFT code (106 atoms): 824 s on 32 vCPUs (Intel Xeon).", "r²SCAN+rVV10 single points of a cluster lifted off its slab, with the search for lower states, in the DFT code (2 atoms): 168 s on 8 vCPUs (AMD EPYC 9755).", "r²SCAN+rVV10 relaxation of a clean slab (104 atoms): 1,177 s on 16 vCPUs (AMD EPYC).", "test of whether clusters break a slab's bonds, on the learned potential PET-MAD-S v1.6.0 (108 atoms): 135 s on 4 vCPUs (AMD EPYC).", "test of whether clusters break a slab's bonds, on the learned potential PET-OMat-S v1.0.0 (108 atoms): 121 s on 4 vCPUs (AMD EPYC).", "drawing of a cluster's random starts, 14 runs (105 to 110 atoms): 2 to 5 s each on 4 vCPUs (AMD EPYC, Intel Xeon).", "RPBE relaxation of a clean slab, 2 runs (104 atoms): 43 to 928 s each on 16 vCPUs (AMD EPYC, Intel Xeon).", "RPBE points that relax a cluster, with the search for lower states (first steps chosen on PET-MAD-S v1.6.0, corrected to them), in the DFT code (105 atoms): 610 s on 32 vCPUs (AMD EPYC 9755).", "PBEsol relaxation of a clean slab, 2 runs (104 atoms): 40 to 689 s each on 16 vCPUs (AMD EPYC, Intel Xeon).", "PBEsol points that relax a cluster, with the search for lower states (first steps chosen on PET-MAD-S v1.6.0, corrected to them), in the DFT code (105 atoms): 736 s on 32 vCPUs (AMD EPYC 9755).", "r²SCAN+rVV10 single point of a clean slab, with the search for lower states, in the DFT code (104 atoms): 771 s on 16 vCPUs (AMD EPYC).", "r²SCAN+rVV10 states of a free atom in the DFT code (1 atoms): 146 s on 8 vCPUs (AMD EPYC).", "r²SCAN+rVV10 relaxation of a bulk metal in the DFT code (2 atoms): 12 s on 8 vCPUs (AMD EPYC).", "RPBE single point of a clean slab, with the search for lower states, in the DFT code (104 atoms): 477 s on 16 vCPUs (AMD EPYC).", "RPBE states of a free atom in the DFT code (1 atoms): 65 s on 8 vCPUs (AMD EPYC).", "RPBE relaxation of a bulk metal in the DFT code (2 atoms): 9 s on 8 vCPUs (AMD EPYC).", "PBEsol single point of a clean slab, with the search for lower states, in the DFT code (104 atoms): 476 s on 16 vCPUs (AMD EPYC).", "PBEsol states of a free atom in the DFT code (1 atoms): 24 s on 8 vCPUs (AMD EPYC).", "PBEsol relaxation of a bulk metal in the DFT code (2 atoms): 9 s on 8 vCPUs (AMD EPYC)."]}